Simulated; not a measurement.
{"material": "P6₃/mmc Ti(0001) on P6₃/mmc WSe₂(0001)", "family": "metals on semiconductors and insulators", "design": {"substrate": "WSe2", "film": "Ti", "fit": 1}, "method": "One abrupt interface between two stoichiometric slabs in vacuum, at 0 K, with the film strained to the substrate. Indices are on the axes of each space group's standard setting. Each crystal was relaxed beforehand in r²SCAN+rVV10 in VASP. The learned potential PET-MAD ranked its faces and endings, and with D3 chose the arrangement, and but for magnetic metals and some other magnets set the film's thinning and inner displacements and each slab's far face, which DFT holds as they are. r²SCAN+rVV10 in our DFT code (PAW, 480 eV, dipole correction) relaxed up to 6 Å on each side of the interface, and the same atoms of each slab alone, for up to three pairs of endings. The values are those of the pair with the highest work of separation less the cost of its two cuts, which is the potential's less what the bare slabs gain in DFT. Band edges are those of the unstrained bulk crystals in HSE06, plus any spin–orbit shift from r²SCAN in VASP, lined up by the atoms' potentials in each slab's middle, and followed to the interface along any field there.", "check_against_measurements": {"summary": "The barriers were compared with published measurements on 249 pairs, whatever face was measured and with a pair's two barriers related by its measured gap, and were 0.45 eV off for electrons and 0.53 for holes (root mean square), with the largest misses on wide gaps. Their differences between two substrates under one metal beat predicting none, though for electrons only narrowly without the gaps of over 5 eV, but those between two metals on one substrate didn't: they were 0.44 eV off against 0.38, though 70% of those measured at 0.2 eV or more had the right sign. The works were compared with those of 62 pairs, mostly from liquid drops on ceramics or glass and then raised by 28% (the median by which the solid metals' calculated surface energies exceed their liquids' measured surface tensions), and were 0.76 J/m² too high on average, most of all on nitrides, SiC and diamond, and their differences were worse than predicting none (1.04 against 0.54 J/m²). The dipole is unchecked. Where two metals' barriers were calculated to differ by 0.65 eV or more, the measured difference was typically a third of that, so a ranking of metals is the calculation's, and may not hold in real contacts. The 25 electron barriers that were calculated at 0.6 eV or less, with 1.5 eV or more for holes, were 0.5 eV too low on average. About a fifth of the library was added after this comparison: most of its magnets, ordered alloys and semimetals, every crystal of over 24 atoms, and those with Pr, Nd or a noble gas. Eleven electron barriers with those metals, seven of them Cr's, were then 0.77 eV off, or 0.43 without Cr on BN, which was 2.2 eV too low. Three more were stopped unfinished.", "properties": {"electron barrier": {"bar": "missed, with an error in a change of substrate of 0.63 eV, against a bar of 0.40 and 1.31 for predicting no change", "least_change_taken_as_resolved": "0.65 eV"}, "hole barrier": {"bar": "missed, with an error in a change of substrate of 0.80 eV, against a bar of 0.40 and 1.71 for predicting no change", "least_change_taken_as_resolved": "0.8 eV"}}, "failed": {"a barrier's change between two metals on one substrate": "an error of 0.44 eV, against a bar of 0.40 and 0.38 for predicting no change", "work of separation": "an error in a change of 1.04 J/m², against a bar of 0.45 and 0.54 for predicting no change"}}, "known_limit": "Against measurements of liquid metals on crystals with a gap, this method's works of separation did worse than predicting no change. They are those of ideal, clean faces, and can be many times the measured ones, above all on diamond, SiC and nitrides.", "warnings": ["Nothing tests how far the two crystals would react in time, or whether this interface could be grown. Other faces, endings or oxygen contents can give very different values."], "substrate": {"formula": "WSe2", "space_group": "P6_3/mmc", "lattice_lengths_A": [3.299, 3.299, 13.083], "face": "(0001)", "cells_in_the_ending": 1, "outer_planes_before_relaxing": "Se, W at 1.7 Å", "on_the_relaxed_bare_face": "each element's outermost atom lies at a depth of 0.0 Å for Se and 1.7 Å for W", "hse06_gap_eV": 1.42, "r2scan_rvv10_gap_without_spin_orbit_coupling_eV": 1.12, "spin_orbit_coupling_included": true, "bare_ionisation_energy_eV": 5.12, "bare_electron_affinity_eV": 3.7}, "film": {"formula": "Ti", "space_group": "P6_3/mmc", "lattice_lengths_A": [2.93, 2.93, 4.638], "face": "(0001)", "cells_in_the_ending": 1, "outer_planes_before_relaxing": "Ti, Ti at 2.3 Å", "note": "The lattice lengths are the unstrained crystal's, and the bare levels the strained film's.", "bare_work_function_eV": 4.8}, "fit": "4 cells of Ti(0001) on 3 of WSe₂(0001), with [2-1-10] along [1-100], in 28.3 Å² and 56 atoms; the film is strained by −2.5% and −2.5% in the plane and +1.5% along its normal", "values": {"electron_barrier_eV": 0.67, "hole_barrier_eV": 0.74, "work_of_separation_J_per_m2": 1.47, "shortest_distance_across_A": 2.56, "interface_dipole_eV": 0.43}, "standard_errors": {}, "definitions": {"electron_barrier_eV": "The substrate's conduction edge less the Fermi level.", "hole_barrier_eV": "The Fermi level less the substrate's valence edge.", "work_of_separation_J_per_m2": "The energy to part the interface into two relaxed slabs, with the film still strained.", "shortest_distance_across_A": "The shortest distance between an atom of the substrate and one of the film.", "interface_dipole_eV": "How far joining raises the film's levels against the substrate's, from where a common vacuum level puts them."}, "search": ["the learned potential PET-MAD, with D3's dispersion, relaxed 32 placings, and has a work of separation of 1.94 J/m² for this one", "WSe₂ ends, before relaxing and in one cell of its face, in Se, W at 1.7 Å", "Ti ends, before relaxing and in one cell of its face, in Ti, Ti at 2.3 Å"], "other_endings": [], "bonding": "shortest distance across 2.56 Å (Ti–Se, the film's atom first); contacts within 1.17 times their covalent radii and 0.7 Å of both atoms' shortest: Ti–Se 24.8 per nm² at 2.56–2.80 Å", "structure": {"cell_A": [[0.0, 5.715, 0.0], [-4.949, -2.857, 0.0], [0.0, 0.0, 48.0]], "symbols": "Se W Se Se W Se Se W Se Se W Se Se W Se Se W Se Se W Se Se W Se Se W Se Se W Se Se W Se Se W Se Ti Ti Ti Ti Ti Ti Ti Ti Ti Ti Ti Ti Ti Ti Ti Ti Ti Ti Ti Ti", "substrate_atoms": 36, "positions_from_the_learned_potential_A": [[-1.64, 0.95, 6.66], [-3.3, 1.9, 8.33], [-1.65, 0.95, 9.99], [-3.3, 1.9, 13.3], [-1.65, 0.95, 14.97], [-3.3, 1.9, 16.64], [-1.65, 0.95, 19.84], [-3.3, 1.9, 21.51], [-1.65, 0.95, 23.18], [-3.31, 1.9, 26.62], [-1.5, 0.86, 28.14], [-3.31, 1.91, 29.63], [-3.29, 3.8, 6.66], [-4.95, -0.96, 8.33], [-3.3, 3.8, 9.99], [-0.0, 1.9, 13.3], [-3.3, -1.9, 14.97], [-0.0, 1.9, 16.64], [-3.3, -1.9, 19.84], [-0.0, 1.9, 21.51], [-3.3, -1.9, 23.18], [-0.01, 1.9, 26.42], [-3.31, -1.72, 28.14], [-0.01, 1.91, 29.97], [-4.94, 0.95, 6.66], [-1.65, 4.76, 8.33], [-4.95, 0.95, 9.99], [-1.65, 4.76, 13.3], [-0.0, 3.81, 14.97], [-1.65, 4.76, 16.64], [-0.0, 3.81, 19.84], [-1.65, 4.76, 21.51], [-0.0, 3.81, 23.18], [-1.66, -0.95, 26.42], [-0.17, 3.72, 28.14], [-1.66, -0.95, 29.95], [-0.85, 3.32, 41.34], [-1.66, 4.75, 39.13], [-0.84, 3.33, 36.74], [-1.67, -0.95, 34.34], [-0.79, 3.36, 32.06], [-0.85, 0.46, 41.34], [-1.66, 1.9, 39.13], [-0.84, 0.47, 36.74], [-1.64, 1.92, 34.39], [-0.9, 0.5, 32.06], [-3.32, 1.89, 41.34], [-4.14, 3.33, 39.13], [-3.31, 1.9, 36.74], [-4.17, -2.38, 34.39], [-3.31, 1.89, 32.18], [-3.32, -0.96, 41.34], [-4.14, 0.47, 39.13], [-3.31, -0.96, 36.74], [-4.13, 0.44, 34.4], [-3.3, -1.02, 32.05]], "relaxed_positions_A": [[-1.64, 0.95, 6.66], [-3.3, 1.9, 8.33], [-1.65, 0.95, 9.99], [-3.3, 1.9, 13.3], [-1.65, 0.95, 14.97], [-3.3, 1.9, 16.64], [-1.65, 0.95, 19.84], [-3.3, 1.9, 21.51], [-1.65, 0.95, 23.18], [-3.31, 1.9, 26.37], [-1.72, 0.97, 28.08], [-3.31, 1.9, 29.79], [-3.29, 3.8, 6.66], [-4.95, -0.96, 8.33], [-3.3, 3.8, 9.99], [0.0, 1.9, 13.3], [-3.3, -1.9, 14.97], [0.0, 1.9, 16.64], [-3.3, -1.9, 19.84], [0.0, 1.9, 21.51], [-3.3, -1.9, 23.18], [-0.01, 1.9, 26.46], [-3.3, -1.97, 28.08], [-0.01, 1.9, 29.86], [-4.94, 0.95, 6.66], [-1.65, 4.76, 8.33], [-4.95, 0.95, 9.99], [-1.65, 4.76, 13.3], [0.0, 3.81, 14.97], [-1.65, 4.76, 16.64], [0.0, 3.81, 19.84], [-1.65, 4.76, 21.51], [0.0, 3.81, 23.18], [-1.66, -0.96, 26.44], [0.05, 3.85, 28.08], [-1.66, -0.96, 29.85], [-0.85, 3.31, 41.42], [-1.66, 4.75, 39.22], [-0.84, 3.32, 36.82], [-1.66, -0.96, 34.39], [-0.79, 3.37, 32.1], [-0.85, 0.46, 41.42], [-1.66, 1.89, 39.22], [-0.84, 0.46, 36.82], [-1.61, 1.92, 34.43], [-0.89, 0.47, 32.1], [-3.32, 1.88, 41.42], [-4.14, 3.32, 39.22], [-3.31, 1.89, 36.82], [-4.17, -2.37, 34.44], [-3.31, 1.89, 32.35], [-3.32, -0.97, 41.42], [-4.14, 0.46, 39.22], [-3.31, -0.97, 36.82], [-4.14, 0.42, 34.44], [-3.29, -1.0, 32.1]], "largest_force_eV_per_A": 0.045}, "run_times": ["structure search with the learned potential PET-MAD and D3 (56 atoms): 56 s on 16 vCPUs (AMD EPYC).", "r²SCAN+rVV10 potentials and edges of a bulk crystal in our DFT code (6 atoms): 6 s on 16 vCPUs (AMD EPYC).", "HSE06 band edges of a bulk crystal in our DFT code (6 atoms): 15 s on 16 vCPUs (AMD EPYC).", "r²SCAN+rVV10 relaxation of a slab in our DFT code, 3 runs (20 to 56 atoms): 24 to 388 s each on 16 vCPUs (AMD EPYC, Intel Xeon).", "r²SCAN+rVV10 single point of a slab in our DFT code, 3 runs (20 to 56 atoms): 46 to 227 s each on 16 vCPUs (AMD EPYC, Intel Xeon)."]}